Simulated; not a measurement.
{"formula": "LaPt2GeSb", "space_group": "P2_1/m", "property": "Bader charges", "method": {"name": "r²SCAN, with Bader's analysis of the density", "program": "our DFT code", "known_error": "In our tests on over 100 crystals, our DFT code's and VASP's mean charges of an element differed by 0.01 e in the median, and by about 0.3 e at most, in perchlorates, where our DFT code's match a calculation with all the electrons."}, "notes": ["Sites are numbered by element in the order of the structure's list, and are given only where an element's atoms differ by 0.05 e or more.", "A Bader charge is not an oxidation state: in a salt it's usually smaller, and in an alloy it also counts how the atoms share the space.", "Our own script averages the atoms' charges, and gives any maximum of the density on a bond between two like atoms of a non-metal or metalloid to those atoms.", "Electrons between the atoms, as in an electride, count as an atom's unless the density has a maximum there.", "The values leave out spin–orbit coupling."], "values": {"mean_charges_e": {"La": 1.63, "Pt": -1.08, "Ge": 0.25, "Sb": 0.28}, "charges_of_unlike_sites_e": {"Pt1": -1.24, "Pt2": -0.93}, "mean_basin_volumes_Å3": {"La": 21.9, "Pt": 23.1, "Ge": 16.1, "Sb": 21.4}}, "structure": {"cell": {"a": 4.559, "b": 4.537, "c": 10.221, "beta": 91.4}, "sites": [["La", "2e", 0.2363, 0.25, 0.2609], ["Pt", "2e", 0.2533, 0.25, 0.6063], ["Pt", "2e", 0.7993, 0.25, 0.0051], ["Ge", "2e", 0.7483, 0.25, 0.4999], ["Sb", "2e", 0.2899, 0.25, 0.8646]], "relaxed_in": "r²SCAN", "starting_structure": "a guess, made by putting other elements into another crystal's structure, and relaxing or resizing it with learned potentials"}, "ground_state": {"method": "r²SCAN", "program": "our DFT code", "energy_above_hull_meV_per_atom": 0, "magnetic_order": "none"}, "notes_on_the_results": {"notes": ["The remaining notes are on the crystal's structure and ground state.", "The crystal's relaxation began in space group P-1 with 10 atoms in the primitive cell, and ended within 0.03 Å of the higher symmetry of space group P2_1/m."]}, "run_times": {"this_property": ["Our DFT code, r²SCAN single point with Bader charges (10 atoms, 432 k-points): 29 s on 16 vCPUs (AMD EPYC)."]}}